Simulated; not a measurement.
{"material": "Pmmn Cu₃Sn(001) on P2₁/c NdSe₂(100)", "family": "metals on semiconductors and insulators", "design": {"substrate": "NdSe2", "film": "Cu3Sn", "fit": 1}, "method": "One abrupt interface between two stoichiometric slabs in vacuum, at 0 K, with the film strained to the substrate. Indices are on the axes of each space group's standard setting. Each crystal was relaxed beforehand in r²SCAN+rVV10 in VASP. The learned potential PET-MAD ranked its faces and endings, and with D3 chose the arrangement, and but for magnetic metals and some other magnets set the film's thinning and inner displacements and each slab's far face, which DFT holds as they are. r²SCAN+rVV10 in our DFT code (PAW, 480 eV, dipole correction) relaxed up to 6 Å on each side of the interface, and the same atoms of each slab alone, for up to three pairs of endings. The values are those of the pair with the highest work of separation less the cost of its two cuts, which is the potential's less what the bare slabs gain in DFT. Band edges are those of the unstrained bulk crystals in HSE06, plus any spin–orbit shift from r²SCAN in VASP, lined up by the atoms' potentials in each slab's middle, and followed to the interface along any field there.", "check_against_measurements": {"summary": "The barriers were compared with published measurements on 249 pairs, whatever face was measured and with a pair's two barriers related by its measured gap, and were 0.45 eV off for electrons and 0.53 for holes (root mean square), with the largest misses on wide gaps. Their differences between two substrates under one metal beat predicting none, though for electrons only narrowly without the gaps of over 5 eV, but those between two metals on one substrate didn't: they were 0.44 eV off against 0.38, though 70% of those measured at 0.2 eV or more had the right sign. The works were compared with those of 62 pairs, mostly from liquid drops on ceramics or glass and then raised by 28% (the median by which the solid metals' calculated surface energies exceed their liquids' measured surface tensions), and were 0.76 J/m² too high on average, most of all on nitrides, SiC and diamond, and their differences were worse than predicting none (1.04 against 0.54 J/m²). The dipole is unchecked. Where two metals' barriers were calculated to differ by 0.65 eV or more, the measured difference was typically a third of that, so a ranking of metals is the calculation's, and may not hold in real contacts. The 25 electron barriers that were calculated at 0.6 eV or less, with 1.5 eV or more for holes, were 0.5 eV too low on average. About a fifth of the library was added after this comparison: most of its magnets, ordered alloys and semimetals, every crystal of over 24 atoms, and those with Pr, Nd or a noble gas. Eleven electron barriers with those metals, seven of them Cr's, were then 0.77 eV off, or 0.43 without Cr on BN, which was 2.2 eV too low. Three more were stopped unfinished.", "properties": {"electron barrier": {"bar": "missed, with an error in a change of substrate of 0.63 eV, against a bar of 0.40 and 1.31 for predicting no change", "least_change_taken_as_resolved": "0.65 eV"}, "hole barrier": {"bar": "missed, with an error in a change of substrate of 0.80 eV, against a bar of 0.40 and 1.71 for predicting no change", "least_change_taken_as_resolved": "0.8 eV"}}, "failed": {"a barrier's change between two metals on one substrate": "an error of 0.44 eV, against a bar of 0.40 and 0.38 for predicting no change", "work of separation": "an error in a change of 1.04 J/m², against a bar of 0.45 and 0.54 for predicting no change"}}, "known_limit": "Against measurements of liquid metals on crystals with a gap, this method's works of separation did worse than predicting no change. They are those of ideal, clean faces, and can be many times the measured ones, above all on diamond, SiC and nitrides.", "warnings": ["The 4f electrons of Nd are held in the core, as for a trivalent atom, by pslibrary's PAW files with an added f projector that was set by agreement with VASP.", "In real NdSe₂, 4f levels can lie inside this gap, which may then be narrower, and neither code has them.", "Nothing tests how far the two crystals would react in time, or whether this interface could be grown. Other faces, endings or oxygen contents can give very different values."], "caution": "Some of these results are doubtful; see the notes after them.", "substrate": {"formula": "NdSe2", "space_group": "P2_1/c", "lattice_lengths_A": [8.487, 4.184, 8.402], "face": "(100)", "cells_in_the_ending": 1, "outer_planes_before_relaxing": "Se₂, Nd₂ at 0.8 Å", "on_the_relaxed_bare_face": "each element's outermost atom lies at a depth of 0.0 Å for Se and 0.9 Å for Nd", "hse06_gap_eV": 0.44, "r2scan_rvv10_gap_without_spin_orbit_coupling_eV": 0.17, "spin_orbit_coupling_included": true, "bare_ionisation_energy_eV": 5.44, "bare_electron_affinity_eV": 5.0}, "film": {"formula": "Cu3Sn", "space_group": "Pmmn", "lattice_lengths_A": [4.282, 5.459, 4.757], "face": "(001)", "cells_in_the_ending": 1, "outer_planes_before_relaxing": "CuSn, Cu₂ at 0.9 Å, Cu₂ at 2.4 Å", "on_the_relaxed_bare_face": "each element's outermost atom lies at a depth of 0.0 Å for Sn and 0.6 Å for Cu", "note": "The lattice lengths are the unstrained crystal's, and the bare levels the strained film's.", "bare_work_function_eV": 4.62}, "fit": "3 cells of Cu₃Sn(001) on 2 of NdSe₂(100), with [100] along [010], in 70.3 Å² and 144 atoms; the film is strained by +2.6% and −2.3% in the plane and +0.0% along its normal", "values": {"electron_barrier_eV": -0.23, "hole_barrier_eV": 0.67, "work_of_separation_J_per_m2": 0.65, "shortest_distance_across_A": 2.55, "interface_dipole_eV": -0.15}, "standard_errors": {"electron_barrier_eV": 0.23, "hole_barrier_eV": 0.23, "interface_dipole_eV": 0.23}, "definitions": {"electron_barrier_eV": "The substrate's conduction edge less the Fermi level.", "hole_barrier_eV": "The Fermi level less the substrate's valence edge.", "work_of_separation_J_per_m2": "The energy to part the interface into two relaxed slabs, with the film still strained.", "shortest_distance_across_A": "The shortest distance between an atom of the substrate and one of the film.", "interface_dipole_eV": "How far joining raises the film's levels against the substrate's, from where a common vacuum level puts them.", "standard_errors": "Rough allowances for tied endings, a field in a slab, charge in r²SCAN's bands or a semimetal's gap on the k-mesh. They aren't statistical, and leave out the method's own error."}, "search": ["the learned potential PET-MAD, with D3's dispersion, relaxed 32 placings, and has a work of separation of 0.81 J/m² for this one", "NdSe₂ ends, before relaxing and in one cell of its face, in Se₂, Nd₂ at 0.8 Å", "Cu₃Sn ends, before relaxing and in one cell of its face, in CuSn, Cu₂ at 0.9 Å, Cu₂ at 2.4 Å", "the potential has no spin, and was given La in place of Nd"], "other_endings": [], "bonding": "shortest distance across 2.55 Å (Cu–Se, the film's atom first); contacts within 1.17 times their covalent radii and 0.7 Å of both atoms' shortest: Cu–Se 2.8 per nm² at 2.55 Å, Sn–Se 2.8 per nm² at 2.75 Å, Sn–Nd 1.4 per nm² at 3.74 Å", "structure": {"cell_A": [[4.184, 0.0, 0.0], [0.0, 16.805, 0.0], [0.0, 0.0, 51.84]], "symbols": "Se Se Nd Nd Se Se Se Se Nd Nd Se Se Se Se Nd Nd Se Se Se Se Nd Nd Se Se Se Se Nd Nd Se Se Se Se Nd Nd Se Se Se Se Nd Nd Se Se Se Se Nd Nd Se Se Se Se Nd Nd Se Se Se Se Nd Nd Se Se Se Se Nd Nd Se Se Se Se Nd Nd Se Se Sn Cu Cu Cu Cu Cu Cu Sn Sn Cu Cu Cu Cu Cu Cu Sn Sn Cu Cu Cu Cu Cu Cu Sn Sn Cu Cu Cu Cu Cu Cu Sn Sn Cu Cu Cu Cu Cu Cu Sn Sn Cu Cu Cu Cu Cu Cu Sn Sn Cu Cu Cu Cu Cu Cu Sn Sn Cu Cu Cu Cu Cu Cu Sn Sn Cu Cu Cu Cu Cu Cu Sn", "substrate_atoms": 72, "positions_from_the_learned_potential_A": [[1.09, 7.31, 6.6], [1.0, 3.11, 6.6], [3.27, 5.23, 7.48], [3.01, 1.03, 7.47], [1.33, 5.15, 9.81], [0.76, 0.95, 9.81], [2.86, 3.17, 9.84], [3.42, 7.38, 9.84], [0.92, 3.1, 12.21], [1.17, 7.3, 12.21], [3.11, 1.01, 13.0], [3.17, 5.22, 13.0], [1.07, 7.32, 15.24], [1.02, 3.12, 15.24], [3.26, 5.23, 16.03], [3.02, 1.03, 16.03], [1.34, 5.16, 18.35], [0.76, 0.96, 18.35], [2.85, 3.19, 18.38], [3.43, 7.39, 18.38], [0.92, 3.11, 20.7], [1.17, 7.32, 20.7], [3.11, 1.03, 21.49], [3.17, 5.23, 21.49], [1.07, 7.33, 23.73], [1.02, 3.13, 23.73], [3.26, 5.25, 24.52], [3.02, 1.05, 24.52], [1.3, 5.22, 26.93], [0.78, 0.98, 26.86], [2.89, 3.21, 26.9], [3.37, 7.37, 27.03], [0.95, 3.13, 29.15], [1.12, 7.29, 29.34], [3.11, 1.02, 29.89], [3.13, 5.1, 30.16], [1.09, 15.71, 6.6], [1.0, 11.51, 6.6], [3.27, 13.64, 7.48], [3.01, 9.44, 7.47], [1.33, 13.55, 9.81], [0.76, 9.35, 9.81], [2.86, 11.58, 9.84], [3.42, 15.78, 9.84], [0.92, 11.5, 12.21], [1.17, 15.7, 12.21], [3.11, 9.42, 13.0], [3.17, 13.62, 13.0], [1.07, 15.72, 15.24], [1.02, 11.52, 15.24], [3.26, 13.64, 16.03], [3.02, 9.44, 16.03], [1.34, 13.57, 18.35], [0.76, 9.36, 18.35], [2.85, 11.59, 18.38], [3.43, 15.79, 18.38], [0.92, 11.52, 20.7], [1.17, 15.72, 20.7], [3.11, 9.43, 21.49], [3.17, 13.64, 21.49], [1.07, 15.74, 23.73], [1.02, 11.54, 23.73], [3.26, 13.65, 24.52], [3.02, 9.45, 24.52], [1.32, 13.57, 26.87], [0.76, 9.35, 26.94], [2.88, 11.55, 26.91], [3.38, 15.77, 26.91], [0.97, 11.47, 29.18], [1.14, 15.71, 29.14], [3.1, 9.53, 30.18], [3.17, 13.62, 29.9], [0.89, 10.16, 45.24], [0.89, 7.36, 44.81], [2.98, 5.99, 44.33], [2.98, 8.73, 44.32], [0.89, 5.89, 42.8], [0.89, 8.83, 42.8], [2.98, 10.16, 42.19], [2.98, 7.36, 41.96], [0.89, 10.16, 40.44], [0.89, 7.36, 40.25], [2.98, 5.99, 39.57], [2.98, 8.74, 39.57], [0.89, 5.94, 38.08], [0.89, 8.79, 38.08], [2.96, 10.15, 37.45], [3.0, 7.38, 37.2], [0.86, 10.17, 35.72], [0.91, 7.36, 35.41], [2.97, 5.92, 34.89], [2.97, 8.81, 34.83], [0.87, 5.82, 33.35], [0.86, 8.88, 33.35], [2.99, 10.22, 32.59], [2.94, 7.34, 32.62], [0.89, 4.56, 45.24], [0.89, 1.76, 44.81], [2.98, 0.39, 44.33], [2.98, 3.13, 44.32], [0.89, 0.29, 42.8], [0.89, 3.23, 42.8], [2.98, 4.56, 42.19], [2.98, 1.76, 41.96], [0.89, 4.56, 40.44], [0.89, 1.76, 40.25], [2.98, 0.39, 39.57], [2.98, 3.13, 39.57], [0.89, 0.33, 38.08], [0.89, 3.19, 38.08], [2.98, 4.6, 37.41], [2.98, 1.8, 37.27], [0.88, 4.52, 35.71], [0.88, 1.78, 35.56], [2.98, 0.43, 35.0], [2.98, 3.14, 34.83], [0.89, 0.3, 33.43], [0.9, 3.12, 33.32], [2.98, 4.49, 32.63], [2.99, 1.65, 32.55], [0.89, 15.76, 45.24], [0.89, 12.96, 44.81], [2.98, 11.59, 44.33], [2.98, 14.33, 44.32], [0.89, 11.49, 42.8], [0.89, 14.43, 42.8], [2.98, 15.76, 42.19], [2.98, 12.96, 41.96], [0.89, 15.76, 40.44], [0.89, 12.96, 40.25], [2.98, 11.59, 39.57], [2.98, 14.34, 39.57], [0.89, 11.54, 38.08], [0.89, 14.39, 38.08], [3.0, 15.75, 37.43], [2.99, 12.93, 37.25], [0.9, 15.73, 35.72], [0.9, 12.9, 35.52], [2.97, 11.54, 34.81], [3.01, 14.24, 34.96], [0.87, 11.54, 33.29], [0.87, 14.44, 33.39], [2.96, 15.76, 32.98], [2.94, 13.03, 32.54]], "relaxed_positions_A": [[1.09, 7.31, 6.6], [1.0, 3.11, 6.6], [3.27, 5.23, 7.48], [3.01, 1.03, 7.47], [1.33, 5.15, 9.81], [0.76, 0.95, 9.81], [2.86, 3.17, 9.84], [3.42, 7.38, 9.84], [0.92, 3.1, 12.21], [1.17, 7.3, 12.21], [3.11, 1.01, 13.0], [3.17, 5.22, 13.0], [1.07, 7.32, 15.24], [1.02, 3.12, 15.24], [3.26, 5.23, 16.03], [3.02, 1.03, 16.03], [1.34, 5.16, 18.35], [0.76, 0.96, 18.35], [2.85, 3.19, 18.38], [3.43, 7.39, 18.38], [0.92, 3.11, 20.7], [1.17, 7.32, 20.7], [3.11, 1.03, 21.49], [3.17, 5.23, 21.49], [1.07, 7.33, 23.73], [1.02, 3.13, 23.73], [3.26, 5.25, 24.52], [3.02, 1.05, 24.52], [1.32, 5.23, 26.88], [0.79, 1.0, 26.83], [2.91, 3.22, 26.86], [3.38, 7.39, 26.98], [0.95, 3.15, 29.09], [1.18, 7.31, 29.27], [3.11, 1.04, 29.86], [3.14, 5.1, 30.06], [1.09, 15.71, 6.6], [1.0, 11.51, 6.6], [3.27, 13.64, 7.48], [3.01, 9.44, 7.47], [1.33, 13.55, 9.81], [0.76, 9.35, 9.81], [2.86, 11.58, 9.84], [3.42, 15.78, 9.84], [0.92, 11.5, 12.21], [1.17, 15.7, 12.21], [3.11, 9.42, 13.0], [3.17, 13.62, 13.0], [1.07, 15.72, 15.24], [1.02, 11.52, 15.24], [3.26, 13.64, 16.03], [3.02, 9.44, 16.03], [1.34, 13.57, 18.35], [0.76, 9.36, 18.35], [2.85, 11.59, 18.38], [3.43, 15.79, 18.38], [0.92, 11.52, 20.7], [1.17, 15.72, 20.7], [3.11, 9.43, 21.49], [3.17, 13.64, 21.49], [1.07, 15.74, 23.73], [1.02, 11.54, 23.73], [3.26, 13.65, 24.52], [3.02, 9.45, 24.52], [1.31, 13.58, 26.82], [0.77, 9.36, 26.89], [2.9, 11.56, 26.86], [3.37, 15.78, 26.87], [0.95, 11.48, 29.1], [1.15, 15.72, 29.08], [3.08, 9.56, 30.05], [3.17, 13.64, 29.86], [0.89, 10.15, 45.24], [0.9, 7.35, 44.81], [2.99, 5.98, 44.33], [2.99, 8.72, 44.32], [0.9, 5.88, 42.8], [0.9, 8.82, 42.8], [2.99, 10.15, 42.19], [2.99, 7.35, 41.96], [0.9, 10.15, 40.44], [0.9, 7.35, 40.25], [2.99, 5.98, 39.57], [2.99, 8.72, 39.57], [0.9, 5.92, 38.08], [0.9, 8.78, 38.08], [2.99, 10.13, 37.43], [2.99, 7.35, 37.16], [0.89, 10.15, 35.7], [0.89, 7.35, 35.37], [2.98, 5.89, 34.77], [2.97, 8.81, 34.76], [0.87, 5.82, 33.28], [0.86, 8.88, 33.28], [2.97, 10.21, 32.52], [2.94, 7.35, 32.56], [0.89, 4.55, 45.24], [0.9, 1.75, 44.81], [2.99, 0.38, 44.33], [2.99, 3.11, 44.32], [0.9, 0.27, 42.8], [0.9, 3.22, 42.8], [2.99, 4.55, 42.19], [2.99, 1.75, 41.96], [0.9, 4.55, 40.44], [0.9, 1.75, 40.25], [2.99, 0.37, 39.57], [2.99, 3.12, 39.57], [0.9, 0.32, 38.08], [0.9, 3.17, 38.08], [2.99, 4.57, 37.43], [2.99, 1.77, 37.22], [0.89, 4.55, 35.7], [0.9, 1.79, 35.5], [2.99, 0.43, 34.91], [2.99, 3.18, 34.81], [0.88, 0.27, 33.37], [0.89, 3.16, 33.27], [2.98, 4.49, 32.53], [2.97, 1.69, 32.53], [0.89, 15.75, 45.24], [0.9, 12.95, 44.81], [2.99, 11.58, 44.33], [2.99, 14.32, 44.32], [0.9, 11.48, 42.8], [0.9, 14.42, 42.8], [2.99, 15.75, 42.19], [2.99, 12.95, 41.96], [0.9, 15.75, 40.44], [0.9, 12.95, 40.25], [2.99, 11.58, 39.57], [2.99, 14.32, 39.57], [0.9, 11.52, 38.08], [0.9, 14.38, 38.08], [2.99, 15.75, 37.45], [2.99, 12.93, 37.22], [0.9, 15.75, 35.71], [0.9, 12.91, 35.49], [2.98, 11.52, 34.8], [2.99, 14.27, 34.91], [0.88, 11.53, 33.26], [0.88, 14.43, 33.36], [2.97, 15.75, 32.9], [2.97, 13.01, 32.53]], "largest_force_eV_per_A": 0.046}, "notes_on_the_results": {"warnings": ["The Fermi level has reached r²SCAN's own conduction band, whose carriers hold it back, so the barriers are less sure. The edges are read just behind the relaxed atoms.", "A negative barrier's size isn't reliable, since the edges were corrected after the charge had settled, and the k-mesh misses the band's extremum. It means that there is little or no barrier, and that the other is about the gap."]}, "run_times": ["structure search with the learned potential PET-MAD and D3 (144 atoms): 218 s on 16 vCPUs (AMD EPYC).", "r²SCAN+rVV10 potentials and edges of a bulk crystal in our DFT code (12 atoms): 17 s on 16 vCPUs (AMD EPYC).", "HSE06 band edges of a bulk crystal in our DFT code (12 atoms): 132 s on 16 vCPUs (Intel Xeon).", "r²SCAN+rVV10 relaxation of a slab in our DFT code, 3 runs (72 to 144 atoms): 97 to 1,022 s each on 16 vCPUs (AMD EPYC, Intel Xeon).", "r²SCAN+rVV10 single point of a slab in our DFT code, 3 runs (72 to 144 atoms): 83 to 495 s each on 16 vCPUs (AMD EPYC)."]}